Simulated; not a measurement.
{"subject": "Diffusion of N as an interstitial along the coincidence interface of Si-terminated CoSi2(111) with β-Si3N4(0001)", "series": ["Interstitials diffusing along the coincidence interface of Si-terminated CoSi2(111) with β-Si3N4(0001), in which the moving element changes", "Diffusion of N as an interstitial along interfaces of CoSi2 (fluorite), in which the liner or cap changes"], "method": "Plane-wave PAW r²SCAN, at a cutoff of 510 eV, with no spin–orbit coupling, zero-point energy, tunnelling or entropy. The periodic cell has 116 sites and one defect, 7.5 Å from its images. Its size is fixed, as are the atoms at its second interface, 15.3 Å away through the CoSi2 and 12.0 Å on the other side. The perfect crystal's cell has 96 sites, and meshes that are about as dense. A learned potential proposed the defect's forms and the hops between them, some of several atoms at once, from 4.5 Å into the CoSi2, where heights are negative, to 1.0 Å beyond the interface. The guest wasn't tried on the sites of the Si3N4 or inside that, where it may lie lower. An optimiser of ours then relaxed on r²SCAN's forces the forms that might be lowest, and the forms and saddles of the lowest routes, aiming at 0.03 eV/Å, on 6 k-points and with a Gaussian smearing of 0.25 eV. Those runs had no spin. Hops in which atoms pass from site to site in a ring round the cell, or that take an antisite about half its width from the rest of the defect, were left out. Each relaxed hop was traced from end to end, in steps that move no atom by more than about 1 Å, so a short one may have no points but its ends and its top. No frequencies were calculated. Each energy is a single point on 42 k-points, with a search for lower electronic states, extrapolated from a smearing of 0.15 eV. There the program solves a few k-points and interpolates to the rest, and the search's trials take a coarser mesh. The other methods are such single points on r²SCAN's deciding structures, on 42 k-points, scaled to their own volume of CoSi2: PBEsol (480 eV, lengths × 0.9993) and RPBE (480 eV, lengths × 1.0144). Lengths, charges and moments are r²SCAN's. A route is a chain of hops that carries N on without end, at least partly along the named direction, and its migration barrier is its highest point over that defect's lowest form. Each migration barrier counts from the lowest state in its own cell, so where the interface binds the mover it can have a higher one than the crystal and still carry more.", "known_errors": "In random cases without a gap, a second search, twice as hard and on another potential, changed the easiest direction's value by 0.03 eV on average (2% of the mean value), and by over 0.1 eV in 4 of 32, and the other direction's by 0.02 eV on average (1% of the mean value), and by over 0.1 eV in 3 of 32. In tests, mostly of metals' grain boundaries, a new search in a cell of about twice the area changed the easiest direction's value by 0.15 eV on average (8% of the mean value), and by over 0.1 eV in 7 of 12, and the other direction's by 0.13 eV on average (6% of the mean value), and by over 0.1 eV in 3 of 11. One ordered boundary or interface at 0 K isn't a real one, which is more disordered and has many routes. ", "lab_check": "This sort missed its lab check, of activation energies along wires' interfaces. Differences between liners or caps were off by 0.39 eV, or 128% of their measured size. Real liners and caps are often amorphous, and ours are crystals.", "clean_interface": {"method": "r²SCAN", "surface_cells_of_wire_and_partner": [4, 1], "angle_between_their_shortest_lattice_vectors_deg": 0.0, "wire_strain_percent": 0, "partner_principal_strains_percent": [-1.2, -1.2], "wire_thickness_A": 15.3, "partner_thickness_A": 11.9, "wire_atoms_in_a_full_layer": 12, "wire_atoms_added_at_the_interface": 0, "wires_outer_layers": [{"atoms": 12, "spacing_from_the_partners_first_layer_A": 2.38}], "pairs_across_the_interface": {"Co-N": {"shortest_A": 2.93}, "Co-Si": {"shortest_A": 2.3, "within_2.84_A": {"pairs_per_nm2": 6.1, "mean_A": 2.3}}, "Si-N": {"shortest_A": 1.77, "within_2.18_A": {"pairs_per_nm2": 8.2, "mean_A": 1.8}}, "Si-Si": {"shortest_A": 2.6, "within_2.66_A": {"pairs_per_nm2": 6.1, "mean_A": 2.6}}}, "a_layer_of_the_wire": "It has 3 planes, over which its values are means. The outermost plane is 1.64 Å from the partner's first layer.", "work_of_parting_one_layer_within_the_wire_J_m2": 3.13, "found_by": "learned potentials' searches over translations and the number of the wire's formula units, with the lowest forms relaxed in r²SCAN. The orientation and termination were chosen, and the interface was kept sharp."}, "doubts": ["Some of these results are doubtful; see the notes after them."], "at_the_interface": [{"defect": "N as an interstitial", "searched": {"PET-MAD": {"starts": 89, "forms": 51, "paths": 757}, "r²SCAN": {"forms": 6, "paths": 5, "further_tops_looked_at": 51}}, "forms": [{"form": "A", "N": {"height_A": -0.38, "neighbours_A": {"Si": [1.65, 1.66], "Co": [1.92]}, "next_atom_beyond_those_A": 2.69, "Voronoi_volume_A3": 11.2, "Bader_charge_e": -2.12}, "over_the_lowest_form_eV": {"r²SCAN": 0.0}}, {"form": "B", "N": {"height_A": -1.68, "neighbours_A": {"Si": [1.76, 1.88, 1.89], "Co": [1.99, 2.16]}, "next_atom_beyond_those_A": 2.71, "Voronoi_volume_A3": 9.9, "Bader_charge_e": -2.15}, "atoms_between_sites": ["N", "Si"], "over_the_lowest_form_eV": {"r²SCAN": 0.77}}, {"form": "C", "N": {"height_A": -1.41, "neighbours_A": {"Si": [1.7, 1.72], "Co": [1.78]}, "next_atom_beyond_those_A": 2.66, "Voronoi_volume_A3": 11.6, "Bader_charge_e": -1.96}, "over_the_lowest_form_eV": {"r²SCAN": 0.79}}, {"form": "D", "N": {"height_A": -1.14, "neighbours_A": {"Si": [1.72, 1.77], "Co": [1.82, 1.98]}, "next_atom_beyond_those_A": 2.61, "Voronoi_volume_A3": 10.3, "Bader_charge_e": -2.03}, "over_the_lowest_form_eV": {"r²SCAN": 1.04}}], "main_hops": [{"hop": 1, "between_forms": ["C", "D"], "atoms_that_move_A": [["N", 1.4]], "N_at_the_top": {"height_A": -1.46, "neighbours_A": {"Si": [1.7, 1.83], "Co": [1.82, 2.01]}, "next_atom_beyond_those_A": 2.43, "Voronoi_volume_A3": 10.8, "Bader_charge_e": -1.98}, "top_over_its_two_ends_eV": {"r²SCAN": [0.46, 0.2]}, "top_over_the_lowest_form_eV": {"r²SCAN": 1.25}}, {"hop": 2, "between_forms": ["A", "D"], "atoms_that_move_A": [["N", 1.51]], "N_at_the_top": {"height_A": -0.77, "neighbours_A": {"Si": [1.7, 1.87], "Co": [1.98, 2.0]}, "next_atom_beyond_those_A": 2.33, "Voronoi_volume_A3": 9.8, "Bader_charge_e": -2.02}, "top_over_its_two_ends_eV": {"r²SCAN": [1.33, 0.29]}, "top_over_the_lowest_form_eV": {"r²SCAN": 1.33}}, {"hop": 3, "between_forms": ["A", "B"], "atoms_that_move_A": [["N", 2.03]], "N_at_the_top": {"height_A": -0.74, "neighbours_A": {"Si": [1.71, 1.89], "Co": [1.91]}, "next_atom_beyond_those_A": 2.26, "Voronoi_volume_A3": 11.3, "Bader_charge_e": -1.98}, "top_over_its_two_ends_eV": {"r²SCAN": [1.58, 0.81]}, "top_over_the_lowest_form_eV": {"r²SCAN": 1.58}}, {"hop": 4, "between_forms": ["B", "B"], "atoms_that_move_A": [["N", 2.97]], "N_at_the_top": {"height_A": -1.07, "neighbours_A": {"Si": [1.73, 1.92, 2.01], "Co": [1.86]}, "next_atom_beyond_those_A": 2.55, "Voronoi_volume_A3": 10.5, "Bader_charge_e": -2.03}, "top_over_its_two_ends_eV": {"r²SCAN": [1.45, 1.45]}, "top_over_the_lowest_form_eV": {"r²SCAN": 2.22}}], "lowest_route_along_[-101]": {"hops_in_a_repeat": 7, "repeat_A": {"[-101]": 7.52, "[1-21]": 0.0}, "highest_hop": 4, "migration_barrier_eV": {"r²SCAN": 2.22, "PBEsol": 1.93, "RPBE": 1.98}}, "lowest_route_along_[1-21]": {"hops_in_a_repeat": 7, "repeat_A": {"[-101]": 3.76, "[1-21]": 6.51}, "highest_hop": 4, "migration_barrier_eV": {"r²SCAN": 2.22, "PBEsol": 1.93, "RPBE": 1.98}}}], "result": {"along [-101]": {"migration_barrier_eV": {"r²SCAN": 2.22, "PBEsol": 1.93, "RPBE": 1.98}}, "along [1-21]": {"migration_barrier_eV": {"r²SCAN": 2.22, "PBEsol": 1.93, "RPBE": 1.98}}, "log10_rates": {"about": "The common logarithm of (kT/h) exp(−E/kT), per second, with that migration barrier as E. The prefactor is assumed, and entropies and correlation are left out, so it may be off by a few powers of ten. It's for a defect that is already there.", "at_100_C": {"easiest direction": {"r²SCAN": -17.1, "PBEsol": -13.2, "RPBE": -13.9, "spread": 3.9}}, "at_400_C": {"easiest direction": {"r²SCAN": -3.5, "PBEsol": -1.3, "RPBE": -1.7, "spread": 2.2}}}}, "structures": {"of": "N as an interstitial, at the interface, relaxed in r²SCAN", "cell_A": [[7.5171, 0.0, 0.0], [-3.7586, 6.51, 0.0], [3.7586, -2.17, 27.2728]], "interface_at_z_A": 13.64, "symbols": "Si Si Si Si Co Co Co Co Si Si Si Si Si Si Si N N N N Si Si Si N N N N Si Si Si Si Co Co Co Co Si Si Si Si Si Si Si Si Co Co Co Co Si Si Si Si Si Si Si Si Co Co Co Co Si Si Si Si Si Si Si Si Co Co Co Co Si Si Si Si Si Si Si N N N N Si Si Si N N N N Si Si Si N N N N Si Si Si N N N N Si Si Si N N N N Si Si Si N N N N N", "lowest_form_A": [[5.54, -0.91, 26.28], [3.76, 2.17, 26.64], [9.3, -1.26, 26.28], [7.71, 2.17, 26.28], [-0.0, 4.34, 27.21], [9.51, 0.84, 27.04], [7.25, -2.15, 27.04], [5.78, 1.31, 27.04], [0.17, 2.18, 0.62], [-1.96, 5.28, 0.62], [3.76, 2.17, 0.52], [1.78, 5.57, 0.62], [7.67, 2.65, 23.22], [5.14, -1.19, 23.22], [9.73, -1.46, 23.22], [-0.0, 4.34, 23.22], [6.12, 1.93, 23.26], [2.78, 4.34, 23.26], [2.37, 0.25, 23.26], [3.59, 3.98, 24.78], [2.27, 1.12, 24.78], [5.4, 1.41, 24.78], [3.76, 2.17, 24.77], [8.94, -1.88, 24.66], [8.43, 2.18, 24.66], [5.17, -0.29, 24.66], [3.66, -0.03, 2.1], [1.87, 3.25, 2.1], [7.45, -0.05, 2.19], [5.59, 3.16, 2.1], [-1.96, 5.33, 2.85], [-0.01, 2.13, 2.85], [1.78, 5.41, 2.87], [3.69, 2.12, 2.86], [1.82, 1.0, 3.63], [-0.07, 4.28, 3.62], [5.58, 1.06, 3.64], [3.66, 4.28, 3.64], [1.76, 5.35, 5.16], [3.64, 2.08, 5.16], [-2.0, 5.33, 5.14], [-0.11, 2.08, 5.14], [-0.14, 4.24, 5.9], [1.74, 0.97, 5.92], [3.66, 4.26, 5.93], [5.53, 1.01, 5.93], [3.64, -0.1, 6.63], [1.76, 3.16, 6.59], [7.37, -0.1, 6.73], [5.5, 3.15, 6.71], [3.63, 4.21, 8.2], [5.48, 0.96, 8.21], [-0.21, 4.18, 8.18], [1.66, 0.9, 8.19], [1.69, 3.08, 8.83], [3.54, -0.16, 8.9], [5.48, 3.09, 9.11], [7.3, -0.14, 9.13], [1.64, 5.21, 9.48], [3.53, 2.01, 9.56], [-2.04, 5.31, 9.79], [-0.07, 2.04, 9.81], [5.8, 3.16, 11.32], [7.66, 0.03, 11.43], [1.94, 3.28, 11.12], [3.6, -0.02, 11.17], [3.8, 2.22, 11.79], [5.64, -1.04, 11.63], [0.27, 2.16, 12.18], [5.59, 5.26, 12.15], [3.62, 4.27, 12.82], [5.67, 1.59, 13.09], [0.1, 4.36, 12.48], [2.12, 1.04, 12.9], [0.22, 2.64, 14.44], [5.33, -1.02, 14.58], [5.96, 5.2, 14.4], [0.14, 4.47, 14.35], [6.11, 2.19, 14.66], [2.9, 4.4, 14.47], [2.4, 0.39, 14.52], [3.66, 3.95, 15.93], [2.41, 1.26, 15.98], [5.35, 1.59, 16.05], [3.79, 2.25, 16.0], [5.21, 4.68, 15.91], [1.01, 2.25, 15.95], [5.24, -0.13, 16.03], [0.23, 2.72, 17.42], [5.2, -1.09, 17.45], [5.99, 5.1, 17.39], [0.05, 4.42, 17.38], [6.18, 2.02, 17.48], [2.83, 4.42, 17.4], [2.39, 0.3, 17.42], [3.59, 3.92, 18.87], [2.42, 1.2, 18.89], [5.36, 1.55, 18.92], [3.79, 2.22, 18.9], [5.16, 4.62, 18.84], [1.03, 2.21, 18.88], [5.2, -0.17, 18.9], [7.74, 2.67, 20.33], [5.16, -1.12, 20.33], [9.72, -1.46, 20.32], [0.02, 4.37, 20.32], [6.17, 1.97, 20.37], [2.79, 4.38, 20.33], [2.38, 0.25, 20.34], [3.58, 3.88, 21.8], [2.39, 1.17, 21.81], [5.33, 1.5, 21.81], [3.77, 2.18, 21.82], [5.14, 4.6, 21.77], [1.0, 2.17, 21.79], [5.17, -0.21, 21.79], [5.42, -0.04, 13.26]], "top_of_the_easiest_route_A": [[5.54, -0.91, 26.28], [3.76, 2.17, 26.64], [9.3, -1.26, 26.28], [7.71, 2.17, 26.28], [-0.0, 4.34, 27.21], [9.51, 0.84, 27.04], [7.25, -2.15, 27.04], [5.78, 1.31, 27.04], [0.17, 2.18, 0.62], [-1.96, 5.28, 0.62], [3.76, 2.17, 0.52], [1.78, 5.57, 0.62], [7.67, 2.65, 23.22], [5.14, -1.19, 23.22], [9.73, -1.46, 23.22], [-0.0, 4.34, 23.22], [6.12, 1.93, 23.26], [2.78, 4.34, 23.26], [2.37, 0.25, 23.26], [3.59, 3.98, 24.78], [2.27, 1.12, 24.78], [5.4, 1.41, 24.78], [3.76, 2.17, 24.77], [8.94, -1.88, 24.66], [8.43, 2.18, 24.66], [5.17, -0.29, 24.66], [3.7, 0.03, 2.1], [1.91, 3.31, 2.1], [7.5, 0.02, 2.19], [5.64, 3.22, 2.1], [-1.91, 5.4, 2.86], [0.03, 2.2, 2.86], [1.84, 5.48, 2.86], [3.75, 2.19, 2.86], [1.88, 1.08, 3.64], [-0.01, 4.36, 3.63], [5.64, 1.13, 3.64], [3.72, 4.36, 3.64], [1.85, 5.46, 5.16], [3.73, 2.21, 5.16], [-1.91, 5.46, 5.16], [-0.02, 2.2, 5.16], [-0.03, 4.37, 5.92], [1.85, 1.12, 5.92], [3.73, 4.38, 5.93], [5.61, 1.12, 5.92], [3.72, 0.04, 6.68], [1.85, 3.3, 6.68], [7.49, 0.04, 6.7], [5.61, 3.29, 6.69], [3.77, 4.39, 8.21], [5.59, 1.11, 8.2], [-0.06, 4.39, 8.2], [1.84, 1.17, 8.2], [1.87, 3.37, 8.98], [3.67, 0.04, 8.97], [5.63, 3.25, 9.0], [7.5, 0.06, 9.02], [1.79, 5.52, 9.74], [3.72, 2.21, 9.69], [-1.94, 5.42, 9.75], [0.04, 2.26, 9.74], [5.67, 3.08, 11.25], [7.13, 0.27, 11.16], [1.95, 3.55, 11.24], [3.53, 0.02, 11.24], [3.58, 2.19, 11.95], [5.42, -0.78, 12.16], [0.33, 2.22, 12.12], [5.62, 5.08, 12.15], [3.6, 4.35, 12.97], [5.47, 1.34, 12.94], [0.04, 4.31, 12.58], [1.93, 0.84, 13.03], [0.18, 2.48, 14.42], [5.24, -1.12, 14.44], [5.93, 4.97, 14.49], [0.06, 4.28, 14.46], [6.08, 1.89, 14.52], [2.88, 4.4, 14.56], [2.33, 0.17, 14.59], [3.6, 3.84, 15.99], [2.37, 1.13, 15.99], [5.3, 1.46, 15.97], [3.74, 2.14, 15.95], [5.18, 4.49, 15.99], [0.97, 2.11, 15.94], [5.14, -0.25, 15.95], [0.2, 2.61, 17.4], [5.14, -1.17, 17.4], [5.96, 4.99, 17.43], [0.02, 4.31, 17.4], [6.14, 1.92, 17.42], [2.78, 4.34, 17.43], [2.36, 0.19, 17.44], [3.56, 3.86, 18.89], [2.39, 1.12, 18.89], [5.33, 1.48, 18.88], [3.76, 2.15, 18.88], [5.13, 4.55, 18.88], [0.99, 2.13, 18.86], [5.16, -0.23, 18.86], [7.72, 2.63, 20.32], [5.13, -1.15, 20.32], [9.7, -1.5, 20.33], [0.0, 4.33, 20.31], [6.14, 1.93, 20.34], [2.76, 4.34, 20.34], [2.36, 0.21, 20.35], [3.57, 3.86, 21.8], [2.38, 1.16, 21.8], [5.32, 1.48, 21.8], [3.76, 2.17, 21.81], [5.13, 4.58, 21.79], [0.98, 2.15, 21.78], [5.16, -0.23, 21.78], [0.45, -0.29, 12.56]]}, "notes_on_the_results": {"doubts": ["This cell is only 7.5 Å wide, so its energies depend on the coverage. "]}, "run_times": ["search for forms and paths on the learned potential PET-MAD (117 atoms): 4,269 s on 16 vCPUs (Intel Xeon).", "r²SCAN relaxations of forms, paths and saddles in the DFT code, 19 runs (117 atoms): 77 to 2,233 s each on 8 vCPUs (AMD EPYC, AMD EPYC 9755, Intel Xeon 6975P-C).", "search for forms and paths on the learned potential PET-MAD, 12 runs (117 atoms): 33 to 933 s each on 8 vCPUs (AMD EPYC, Intel Xeon).", "r²SCAN single point, with a search for lower electronic states, in the DFT code, 10 runs (96 to 117 atoms): 340 to 1,155 s each on 8 vCPUs (AMD EPYC, AMD EPYC 9755).", "PBEsol stresses of the perfect crystal, for its lattice, in the DFT code (3 atoms): 6 s on 16 vCPUs (AMD EPYC).", "PBEsol single point, with a search for lower electronic states, in the DFT code, 4 runs (96 to 117 atoms): 219 to 516 s each on 8 vCPUs (AMD EPYC, Intel Xeon).", "RPBE stresses of the perfect crystal, for its lattice, in the DFT code (3 atoms): 6 s on 16 vCPUs (AMD EPYC).", "RPBE single point, with a search for lower electronic states, in the DFT code, 4 runs (96 to 117 atoms): 174 to 482 s each on 8 vCPUs (AMD EPYC, Intel Xeon)."]}